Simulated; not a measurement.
{"formula": "SrNi4Sb2", "space_group": "R-3m", "property": "orbital make-up of the electronic states", "method": {"name": "r²SCAN, with Löwdin's projections of the states", "program": "our DFT code", "known_error": "In our tests on 61 crystals, our DFT code and VASP agreed within 0.05 eV on a centre and 1 point on a share nine times in ten, but another choice of orbitals often changes a share by 10 to 60% of itself, and typically moves a centre by 0.1 eV, or by 0.3 for an early metal's d and 0.7 for a metal's p."}, "notes": ["Our DFT code projects the states on free atoms' orbitals, made orthogonal by Löwdin's method, and our own script averages over energy, so counts and shares are approximate.", "A shell's centre is the mean energy of the middle 80% of its filled states, over all its element's atoms, and its marks are the means around their 10% and 90% points. Its count includes its share of the bonds, so a formally empty shell has one too.", "Energies are from the Fermi level, and states are counted down to −12 eV, or −17 for Sb 5s and Sb 5p. A shell may have gaps between its marks, so its centre is a mean and needn't be a level. Weight in a distant band can pull a mark far out, and the centre too.", "Densities of states are of both spins, and are converged to about 5%, except beside narrow peaks and in dips. Those at the Fermi level are averaged over about 0.1 eV, so beside a steep edge they take in its tail.", "The rest of the states lies in shells that aren't named, such as most elements' outer s, or in no orbital, as between the atoms. Most metals' empty p shells aren't projected on, so their neighbours' counts and shares take in part of that weight.", "The empty d shell of Sr is projected on for the shares, and not for the counts.", "The d shell of Sr is wide enough to take in part of the neighbours' states, so its weight at the Fermi level can be too high.", "These states are calculated without spin–orbit coupling, which would split Sb 5p."], "values": {"filled_shells": {"Ni 3d": {"electrons_per_atom": 9.0, "centre_eV": -1.77, "lower_mark_eV": -3.5, "upper_mark_eV": -0.6}, "Sb 5s": {"electrons_per_atom": 1.6, "centre_eV": -10.3, "lower_mark_eV": -11.3, "upper_mark_eV": -6.3}, "Sb 5p": {"electrons_per_atom": 4.0, "centre_eV": -3.85, "lower_mark_eV": -5.9, "upper_mark_eV": -1.2}}, "states_at_the_fermi_level_per_eV_per_atom": 0.51, "mean_states_per_eV_per_atom_in_ranges_from_the_fermi_level": {"−1.5 to 0 eV": 1.77, "−0.3 to 0 eV": 0.69, "0 to 0.3 eV": 0.49, "0 to 1.5 eV": 0.47}, "shares_at_the_fermi_level_percent": {"Ni 3d": 73, "Sb 5p": 15, "Sr 4d": 5, "Sb 5s": 1, "the rest": 6}, "states_at_the_fermi_level_per_eV_per_atom_of_its_element": {"Sr 4d": 0.18, "Ni 3d": 0.66, "Sb 5s": 0.019, "Sb 5p": 0.26}}, "structure": {"cell": {"a": 4.151, "c": 25.258}, "sites": [["Sr", "3a", 0, 0, 0], ["Ni", "6c", 0, 0, 0.1447], ["Ni", "6c", 0, 0, 0.4522], ["Sb", "6c", 0, 0, 0.244]], "relaxed_in": "r²SCAN", "starting_structure": "a guess, made by putting other elements into a known structure and scaling its cell"}, "ground_state": {"method": "r²SCAN", "program": "our DFT code", "energy_above_hull_meV_per_atom": 34, "magnetic_order": "none"}, "notes_on_the_results": {"notes": ["Within 1.5 eV of the Fermi level the density of states, per eV and atom and averaged over about 0.1 eV, is highest (3.39) at −0.95 eV. It stays above half of that from −1.23 to −0.68 eV. Within 1.5 eV of the Fermi level it is lowest (0.27) at the upper end of that range."]}, "run_times": {"this_property": ["Our DFT code, r²SCAN single point with density of states, 2 runs (7 atoms, 10×10×10 k-mesh, 18×18×18 k-mesh for the density of states): 26 s each on 16 vCPUs (AMD EPYC).", "Of these, the runs added for the analysis of the shells (methods run: r²SCAN) used 6.9 vCPU-minutes.", "Of these, the runs added for the analysis of the Fermi level (methods run: r²SCAN) used 6.9 vCPU-minutes.", "A calculation may also rest on runs that weren't added for it."]}}